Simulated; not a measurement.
{"formula": "Fr2LiAsO4", "space_group": "Cmc2_1", "property": "orbital make-up of the electronic states", "method": {"name": "r²SCAN, with Löwdin's projections of the states", "program": "our DFT code", "known_error": "In our tests on 61 crystals, our DFT code and VASP agreed within 0.05 eV on a centre and 1 point on a share nine times in ten, but another choice of orbitals often changes a share by 10 to 60% of itself, and typically moves a centre by 0.1 eV, or by 0.3 for an early metal's d and 0.7 for a metal's p."}, "notes": ["Our DFT code projects the states on free atoms' orbitals, made orthogonal by Löwdin's method, and our own script averages over energy, so counts and shares are approximate.", "A shell's centre is the mean energy of the middle 80% of its filled states, over all its element's atoms, and its marks are the means around their 10% and 90% points. Its count includes its share of the bonds, so a formally empty shell has one too.", "What a shell has below the lowest energy that is counted, as in the 2s bands of N, O and F, is left out, so its count can be short.", "Energies are from the valence-band top, and states are counted down to −12 eV, or −17 for As 4s. A shell may have gaps between its marks, so its centre is a mean and needn't be a level. Weight in a distant band can pull a mark far out, and the centre too.", "The shares of the highest filled and the lowest empty state are means over any states that are degenerate with them. Those within 0.3 eV can differ, since a flatter band nearby can outweigh that state.", "The values leave out spin–orbit coupling.", "The remaining notes are on the crystal's structure and ground state.", "Nearly all the compounds of Fr from which the hull is built are copies of like elements' compounds, so a missing competing phase is likelier than usual.", "The gap in r²SCAN is typically 20 to 30% too narrow, by our tests."], "caution": "Some of these results are doubtful; see the notes after them.", "values": {"filled_shells": {"As 4s": {"electrons_per_atom": 0.5, "centre_eV": -7.48, "lower_mark_eV": -7.5, "upper_mark_eV": -7.0}, "As 4p": {"electrons_per_atom": 1.2, "centre_eV": -3.73, "lower_mark_eV": -4.9, "upper_mark_eV": -2.9}, "O 2p": {"electrons_per_atom": 5.1, "centre_eV": -1.49, "lower_mark_eV": -4.7, "upper_mark_eV": -0.2}}, "shares_within_0.3_eV_of_the_valence_band_top_percent": {"O 2p": 97, "the rest": 3}, "shares_within_0.3_eV_of_the_conduction_band_bottom_percent": {"O 2p": 9, "As 4s": 4, "the rest": 87}, "shares_of_the_highest_filled_state_percent": {"O 2p": 96, "the rest": 4}, "shares_of_the_lowest_empty_state_percent": {"O 2p": 7, "As 4s": 4, "the rest": 89}}, "structure": {"cell": {"a": 6.059, "b": 12.599, "c": 8.321}, "sites": [["Fr", "4a", 0, 0.071, 0], ["Fr", "4a", 0, 0.396, 0.1445], ["Li", "4a", 0, 0.2082, 0.4149], ["As", "4a", 0, 0.2975, 0.7008], ["O", "4a", 0, 0.1659, 0.6522], ["O", "4a", 0, 0.3591, 0.5188], ["O", "8b", 0.2297, 0.3303, 0.806]], "relaxed_in": "r²SCAN", "starting_structure": "a guess, made by putting other elements into another crystal's structure, with its cell estimated from like compounds, by learned potentials and a fit to DFT's volumes"}, "ground_state": {"method": "r²SCAN", "program": "our DFT code", "energy_above_hull_meV_per_atom": 0, "magnetic_order": "none"}, "notes_on_the_results": {"notes": ["The rest of the states lies in shells that aren't named, such as most elements' outer s, or in no orbital, as between the atoms. At the conduction-band bottom it is so large that the named shells are a poor description. Most metals' empty p shells aren't projected on, so their neighbours' counts and shares take in part of that weight."]}, "run_times": {"this_property": ["Our DFT code, r²SCAN single point with density of states (16 atoms, 75 k-points, 700-point k-mesh for the density of states): 67 s on 16 vCPUs (Intel Xeon)."]}}